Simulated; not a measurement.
{"series": "Adsorption of the fluorocarbons on α-cristobalite SiO₂(101) with 4.9 F per nm²", "what_changes": "the carbon frame", "about": "These values are gathered from the members' own records, and the series may have further members that aren't given here. A pair of members is compared in the methods that have both. The methods disagree on it if two put it in opposite orders, each by more than any stated margin, and it's otherwise too close to tell if one is within that margin. Signs are counted likewise. A percentage is null where the mean size is within the margin. Agreement between methods doesn't show that they're right.", "quantities": [{"quantity": "adsorption energy, in eV", "methods_and_checks": ["Plane-wave PAW DFT, with one adsorbate in a periodic slab's cell. A learned potential proposed the poses, r²SCAN+rVV10 relaxed the best, and the other functionals took its lowest structure, which they relaxed again on metals and left as it was elsewhere, so another form may be lower in them. Each value is for the lowest structure found in which the adsorbate stays whole, counted from the clean slab and the free adsorbate, and is negative for binding. A member that reacted in every start, or in effect in its lowest structure, is missing. Reactions weren't searched for and no barrier was calculated, so a member with no remark on a lower product may be only metastable too. Members can also differ in their cell, as each one's coverage shows, and unlike surfaces in their slab's thickness and in how fully they're ended."], "members": [{"member": "CF4", "note": "0.6 per nm²; no bond to the surface; its class is unchecked against measurements", "r²SCAN+rVV10": -0.24, "rev-vdW-DF2": -0.16, "RPBE-D3": -0.12, "HSE06-D3": -0.15, "ωB97M-V": -0.22}, {"member": "C4F6", "note": "0.6 per nm²; no bond to the surface; its class is unchecked against measurements", "r²SCAN+rVV10": -0.48, "rev-vdW-DF2": -0.34, "RPBE-D3": -0.29, "HSE06-D3": -0.36, "ωB97M-V": -0.46}, {"member": "C4F8", "note": "0.6 per nm²; no bond to the surface; its class is unchecked against measurements", "r²SCAN+rVV10": -0.41, "rev-vdW-DF2": -0.28, "RPBE-D3": -0.21, "HSE06-D3": -0.28, "ωB97M-V": -0.39}], "agreement": {"margin": 0.05, "all methods": {"on_each_member's_sign": {"agree": 3, "disagree": 0}, "on_each_pair's_order": {"agree": 3, "disagree": 0}}, "rev-vdW-DF2 against r²SCAN+rVV10": {"on_each_member's_sign": {"agree": 3, "disagree": 0}, "on_each_pair's_order": {"agree": 3, "disagree": 0}, "mean_difference": 0.117, "mean_absolute_difference_as_percent_of_the_mean_size": 31.0, "mean_absolute_difference_in_changes_between_members_as_percent_of_their_mean_size": 25.0}, "RPBE-D3 against r²SCAN+rVV10": {"on_each_member's_sign": {"agree": 3, "disagree": 0}, "on_each_pair's_order": {"agree": 3, "disagree": 0}, "mean_difference": 0.17, "mean_absolute_difference_as_percent_of_the_mean_size": 45.1, "mean_absolute_difference_in_changes_between_members_as_percent_of_their_mean_size": 33.3}, "HSE06-D3 against r²SCAN+rVV10": {"on_each_member's_sign": {"agree": 3, "disagree": 0}, "on_each_pair's_order": {"agree": 3, "disagree": 0}, "mean_difference": 0.113, "mean_absolute_difference_as_percent_of_the_mean_size": 30.1, "mean_absolute_difference_in_changes_between_members_as_percent_of_their_mean_size": 16.7}, "ωB97M-V against r²SCAN+rVV10": {"on_each_member's_sign": {"agree": 3, "disagree": 0}, "on_each_pair's_order": {"agree": 3, "disagree": 0}, "mean_difference": 0.02, "mean_absolute_difference_as_percent_of_the_mean_size": 5.3, "mean_absolute_difference_in_changes_between_members_as_percent_of_their_mean_size": 0.0}}}]}